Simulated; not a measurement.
{"property": "nucleation of a metal on a surface: a small cluster, flat against heaped", "metal": "Ru", "atoms": 2, "substrate": "graphene", "series": ["Ru clusters on graphene, by the number of atoms", "Clusters of 2 atoms on graphene, by the metal", "Clusters of 2 Ru atoms, by the substrate"], "slab": "It's one free-standing layer. Its cell has 50 atoms.", "method": "Plane-wave PAW DFT, with a dipole correction, a 4×4 k-mesh and 0.05 eV of Gaussian smearing, from which the energies are extrapolated to none. r²SCAN+rVV10 (cutoff 450 eV) chose the structures. PBEsol (420 eV) and rev-vdW-DF2 (420 eV) relaxed those again wherever they give a value, with no wider search. Each of these has its own lattice constant. In the DFT code each final energy had a search for lower electronic states with collinear spins, which doesn't try every magnetic order. There is no spin–orbit, zero-point or thermal term, and no vibrations were calculated. The free atom is in each method's lowest state, which needn't be the real atom's.", "search": "The learned potentials PET-MAD-S v1.6.0 and PET-OMat-S v1.0.0 (with D3) and a third one relaxed 350 random, grown and altered starts, and any that split or came within 4.3 Å of its periodic image was dropped. r²SCAN+rVV10 at 450 eV on a 2×2 k-mesh shifted off Γ began to relax 16 of their low structures, and went on with 5, of which 3 had the full settings. A potential also chose some of the relaxations' steps, but every structure here ends on DFT's own forces (at most 0.06 eV/Å, or 0.08 in the other relaxed methods).", "definitions": "A cluster is heaped if an atom sits on top of others, or stands over 1.2 Å above one and clearly further from the slab, so an upright one counts. Any other is called flat, and can be tilted, puckered or even three-dimensional. Either may be a saddle. One under which a bond of the slab has parted counts apart, as reacted. Reactions, alloying and defects weren't searched for. But for their difference, the energies are of the lower of flat and heaped, and a positive binding is a gain.", "known_errors": "This method missed our own marks against measurements. In r²SCAN+rVV10, dimers' binding on metals had a median error of 47% (0.09 eV; always guessing the measured median gives 34%), too strong in 6 of 14, with the right sign in 10 of 11 changes over 0.1 eV. Lone atoms' binding, nearly all on metals, had a median error of 26% (0.53 eV; always guessing the measured median gives 15%), too strong in 21 of 26, with the right sign in 48 of 62 changes over 0.1 eV. Whether the flat cluster of six is the lower gave the observed wetting in 50 of 59 pairs, and wrongly said 'wets' in 9 and 'does not wet' in 0, while guessing that metals alone are wetted gets 50. No nitride, silica or passivated face was among these. A search of twice the effort from another seed, on 25 random pairs of this sort, ended over 0.1 eV lower for 8 of 129 structures and as much higher for 1 (by at most 1.2 eV, or 11% of that one's binding against free atoms). It found 6 forms that the first hadn't, and missed 3. With a denser mesh (and a metal one layer thicker) or a wider sheet, the binding per atom of 12 clusters of four against free atoms moved by at most 0.09 eV (2%). Heaped less flat moved by at most 0.11 eV (10% of its mean size), but for one case whose new search missed the lowest heap, by 2.0 eV.", "energies_eV": {"heaped less flat, for the whole cluster (positive if flat is lower)": {"r²SCAN+rVV10": 0.25, "PBEsol": 0.23, "rev-vdW-DF2": 0.13}, "binding per atom, against lone adatoms": {"r²SCAN+rVV10": 0.82, "PBEsol": 0.78, "rev-vdW-DF2": 0.89}, "binding of the last atom, against a lone adatom": {"r²SCAN+rVV10": 1.64, "PBEsol": 1.55, "rev-vdW-DF2": 1.77}, "energy per atom over the bulk metal": {"r²SCAN+rVV10": 4.45, "PBEsol": 4.66, "rev-vdW-DF2": 4.44}, "binding per atom, against free atoms": {"r²SCAN+rVV10": 2.22, "PBEsol": 3.11, "rev-vdW-DF2": 2.72}}, "agreement_on_the_sign": {"heaped less flat, for the whole cluster (positive if flat is lower)": "all 3 methods agree", "binding per atom, against lone adatoms": "all 3 methods agree"}, "structures_in_r²SCAN+rVV10": {"surface_cell_ang": [[12.27, 0.0], [6.14, 10.63]], "flat": {"shape": "a line", "raised_atoms": 0, "distances_between_neighbours_ang": [2.14], "each_atom's_nearest_in_the_slab_ang": ["C 2.19, C 2.19", "C 2.20, C 2.20"], "heights_over_the_clean_slab's_highest_atom_but_H_ang": [2.23, 2.23], "largest_move_of_a_slab_atom_but_H_ang": 0.17, "bader_charge_e": 0.45, "atoms'_Hirshfeld_moments_muB": [2.0, 2.0], "moment_of_the_cell_muB": 4.0, "work_function_eV": 4.36, "binding_within_the_cluster_lifted_off_and_frozen_eV": 2.78, "binding_of_that_frozen_cluster_to_the_slab_eV": 1.67, "distance_to_its_periodic_image_ang": 10.1, "atoms_from_its_middle_ang": ["Ru 0.54 0.93 0.00", "Ru -0.54 -0.93 0.00"], "nearest_slab_atoms_ang": ["C 1.24 0.70 -2.07", "C -0.02 1.43 -2.07", "C -1.24 -0.70 -2.06", "C 0.01 -1.43 -2.06", "C 1.25 -0.72 -2.17", "C -1.25 0.72 -2.17", "C 2.48 1.42 -2.18", "C 0.00 2.86 -2.18", "C 0.00 -2.86 -2.17", "C -2.48 -1.43 -2.17"]}, "heaped": {"shape": "a line", "raised_atoms": 1, "distances_between_neighbours_ang": [2.15], "each_atom's_nearest_in_the_slab_ang": ["C 2.20, C 2.20, C 2.30, C 2.30, C 2.40, C 2.40", "C 3.79"], "heights_over_the_clean_slab's_highest_atom_but_H_ang": [1.78, 3.71], "largest_move_of_a_slab_atom_but_H_ang": 0.03, "bader_charge_e": 0.22, "atoms'_Hirshfeld_moments_muB": [-0.2, 2.3], "moment_of_the_cell_muB": 2.0, "work_function_eV": 4.42, "binding_within_the_cluster_lifted_off_and_frozen_eV": 2.79, "binding_of_that_frozen_cluster_to_the_slab_eV": 1.41, "distance_to_its_periodic_image_ang": 11.5, "atoms_from_its_middle_ang": ["Ru 0.24 -0.41 -0.96", "Ru -0.24 0.41 0.96"], "nearest_slab_atoms_ang": ["C -0.91 0.14 -2.76", "C 0.33 0.86 -2.76", "C -0.90 -1.28 -2.76", "C 1.57 0.14 -2.76", "C 0.33 -2.00 -2.77", "C 1.57 -1.28 -2.77", "C -2.14 0.86 -2.75", "C 0.33 2.29 -2.75", "C -2.14 -2.00 -2.74", "C 2.80 0.86 -2.74"]}}, "lone_adatom": {"binding_against_the_free_atom_eV": {"r²SCAN+rVV10": 1.4, "PBEsol": 2.33, "rev-vdW-DF2": 1.83}, "in_r²SCAN+rVV10": {"each_atom's_nearest_in_the_slab_ang": ["C 2.25, C 2.25, C 2.25, C 2.25, C 2.25, C 2.25"], "heights_over_the_clean_slab's_highest_atom_but_H_ang": [1.74], "largest_move_of_a_slab_atom_but_H_ang": 0.02, "bader_charge_e": 0.46, "atoms'_Hirshfeld_moments_muB": [1.7], "moment_of_the_cell_muB": 2.0, "work_function_eV": 3.71}}, "free_atom's_unpaired_electrons": {"r²SCAN+rVV10": 4.0, "PBEsol": 4.0, "rev-vdW-DF2": 4.0}, "bulk_metal_cohesive_energy_eV": {"r²SCAN+rVV10": 6.67, "PBEsol": 7.77, "rev-vdW-DF2": 7.16}, "clean_slab_in_r²SCAN+rVV10": {"work_function_eV": 4.27}, "run_times": ["relaxations with a learned potential, and not DFT, 6 runs (51 to 52 atoms): 1 to 6 s each on one shared H100.", "search for a cluster's structures on the learned potential PET-MAD-S v1.6.0, 2 runs (51 to 52 atoms): 131 to 148 s each on 8 vCPUs (AMD EPYC, Intel Xeon).", "search for a cluster's structures on the learned potential PET-OMat-S v1.0.0, 2 runs (51 to 52 atoms): 86 to 123 s each on 8 vCPUs (AMD EPYC).", "r²SCAN+rVV10 points of a first look at a cluster, in the DFT code, 9 runs (51 to 52 atoms): 51 to 293 s each on 8 vCPUs (AMD EPYC).", "r²SCAN+rVV10 points of a first look at a cluster (first steps chosen on PET-MAD-S v1.6.0, corrected to them), in the DFT code, 8 runs (51 to 52 atoms): 64 to 241 s each on 8 vCPUs (AMD EPYC).", "r²SCAN+rVV10 points of a first look at a cluster (first steps chosen on PET-OMat-S v1.0.0, corrected to them), in the DFT code, 6 runs (51 to 52 atoms): 59 to 420 s each on 8 vCPUs (AMD EPYC).", "r²SCAN+rVV10 points that relax a cluster (first steps chosen on PET-MAD-S v1.6.0, corrected to them), in the DFT code, 3 runs (51 to 52 atoms): 55 to 91 s each on 8 vCPUs (AMD EPYC, Intel Xeon).", "r²SCAN+rVV10 points that relax a cluster (first steps chosen on PET-OMat-S v1.0.0, corrected to them), in the DFT code, 2 runs (52 atoms): 470 to 515 s each on 8 vCPUs (AMD EPYC).", "r²SCAN+rVV10 points that relax a cluster, in the DFT code (52 atoms): 134 s on 8 vCPUs (AMD EPYC).", "r²SCAN+rVV10 points that relax a cluster, with the search for lower states (first steps chosen on PET-MAD-S v1.6.0, corrected to them), in the DFT code, 2 runs (51 to 52 atoms): 132 to 296 s each on 16 vCPUs (AMD EPYC).", "r²SCAN+rVV10 points that relax a cluster, with the search for lower states (first steps chosen on PET-OMat-S v1.0.0, corrected to them), in the DFT code, 2 runs (52 atoms): 566 to 602 s each on 16 vCPUs (AMD EPYC).", "PBEsol points that relax a cluster, with the search for lower states (first steps chosen on PET-MAD-S v1.6.0, corrected to them), in the DFT code, 2 runs (51 to 52 atoms): 118 to 135 s each on 16 vCPUs (AMD EPYC).", "rev-vdW-DF2 points that relax a cluster, with the search for lower states (first steps chosen on PET-MAD-S v1.6.0, corrected to them), in the DFT code, 2 runs (51 to 52 atoms): 174 to 182 s each on 16 vCPUs (AMD EPYC).", "r²SCAN+rVV10 single points of a cluster lifted off its slab, with the search for lower states, in the DFT code, 2 runs (2 atoms): 101 to 133 s each on 8 vCPUs (AMD EPYC).", "PBEsol points that relax a cluster, with the search for lower states (first steps chosen on PET-OMat-S v1.0.0, corrected to them), in the DFT code (52 atoms): 298 s on 16 vCPUs (AMD EPYC).", "rev-vdW-DF2 points that relax a cluster, with the search for lower states (first steps chosen on PET-OMat-S v1.0.0, corrected to them), in the DFT code (52 atoms): 209 s on 16 vCPUs (AMD EPYC).", "r²SCAN+rVV10 scan of a sheet's lattice constant in the DFT code (2 atoms): 6 s on 8 vCPUs (AMD EPYC).", "r²SCAN+rVV10 relaxation of a clean slab (50 atoms): 83 s on 16 vCPUs (AMD EPYC).", "test of whether clusters break a slab's bonds, on the learned potential PET-MAD-S v1.6.0 (54 atoms): 207 s on 4 vCPUs (AMD EPYC).", "test of whether clusters break a slab's bonds, on the learned potential PET-OMat-S v1.0.0 (54 atoms): 285 s on 4 vCPUs (AMD EPYC).", "drawing of a cluster's random starts, 14 runs (51 to 56 atoms): 2 to 3 s each on 4 vCPUs (AMD EPYC).", "PBEsol scan of a sheet's lattice constant in the DFT code (2 atoms): 5 s on 8 vCPUs (AMD EPYC).", "PBEsol relaxation of a clean slab, 2 runs (50 atoms): 5 to 56 s each on 16 vCPUs (AMD EPYC).", "rev-vdW-DF2 scan of a sheet's lattice constant in the DFT code (2 atoms): 8 s on 8 vCPUs (AMD EPYC).", "rev-vdW-DF2 relaxation of a clean slab, 2 runs (50 atoms): 7 to 63 s each on 16 vCPUs (AMD EPYC).", "r²SCAN+rVV10 single point of a clean slab, with the search for lower states, in the DFT code (50 atoms): 63 s on 16 vCPUs (AMD EPYC).", "r²SCAN+rVV10 states of a free atom in the DFT code (1 atoms): 40 s on 8 vCPUs (AMD EPYC).", "r²SCAN+rVV10 relaxation of a bulk metal in the DFT code (2 atoms): 12 s on 8 vCPUs (AMD EPYC).", "PBEsol single point of a clean slab, with the search for lower states, in the DFT code (50 atoms): 43 s on 16 vCPUs (AMD EPYC).", "PBEsol states of a free atom in the DFT code (1 atoms): 14 s on 8 vCPUs (AMD EPYC).", "PBEsol relaxation of a bulk metal in the DFT code (2 atoms): 8 s on 8 vCPUs (AMD EPYC).", "rev-vdW-DF2 single point of a clean slab, with the search for lower states, in the DFT code (50 atoms): 51 s on 16 vCPUs (AMD EPYC).", "rev-vdW-DF2 states of a free atom in the DFT code (1 atoms): 24 s on 8 vCPUs (AMD EPYC).", "rev-vdW-DF2 relaxation of a bulk metal in the DFT code (2 atoms): 9 s on 8 vCPUs (AMD EPYC)."]}